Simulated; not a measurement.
{"formula": "Ta2Zn3Al", "space_group": "P6_3/mmc", "property": "plasma frequency and Fermi velocity", "method": {"name": "r²SCAN", "program": "The DFT code and BoltzTraP2 26.3.1", "known_error": "In our tests on 28 metals, its plasma frequencies missed the measured ones by 13% in the median and were mostly too high, most of all in the magnets Fe and FeSn, at 1.7 and 2.6 times the measured."}, "notes": ["BoltzTraP2 interpolated the bands from 1596 irreducible k-points. The sums over the Fermi surface are at 300 K, without spin–orbit coupling. The plasma frequency is Drude's, unscreened. All electrons are taken to have one mean free path λ, which isn't calculated. Correlations that make electrons heavier are left out."], "values": {"plasma_frequency_eV": 3.52, "rms_fermi_velocity_1e5_m_per_s": 4.27, "resistivity_times_mean_free_path_1e-16_ohm_m2": 17.8, "lowest_plasma_frequency_eV": 2.91, "highest_plasma_frequency_eV": 4.49, "resistivity_times_mean_free_path_along_best_axis_1e-16_ohm_m2": 11.9, "resistivity_times_mean_free_path_along_worst_axis_1e-16_ohm_m2": 23.8}, "structure": {"cell": {"a": 4.991, "c": 8.192}, "sites": [["Ta", "4f", "1/3", "2/3", 0.0646], ["Zn", "6h", 0.8275, 0.655, 0.25], ["Al", "2a", 0, 0, 0]], "relaxed_in": "r²SCAN", "starting_structure": "a guess, made by putting other elements into another crystal's structure, and relaxing or resizing it with learned potentials"}, "ground_state": {"method": "r²SCAN", "program": "dft", "energy_above_hull_meV_per_atom": 0, "magnetic_order": "none"}, "notes_on_the_results": {"notes": ["The plasma frequency is 2.91 eV in the ab plane and 4.49 along c, with a root mean square of 3.52. On their own k-mesh, these sums have 0.38 states per eV and atom at the Fermi level.", "The resistivity times λ is 23.8 × 10⁻¹⁶ Ω m² in the ab plane and 11.9 along c, with a harmonic mean of 17.8."]}, "run_times": {"this_property": ["r²SCAN single point with band energies (12 atoms, 320 k-points, bands at 56 k-points): 14 s on 4 vCPUs (AMD EPYC).", "r²SCAN single point with band energies, 8 runs (12 atoms, 320 k-points): from 8 s (bands at 105 k-points) to 40 s (bands at 1,596 k-points) on 16 vCPUs, summing to 2.6 min.", "BoltzTraP2, band interpolation and Boltzmann transport, 5 runs (12 atoms, 5 bands): from 3 s (56 irreducible k-points) to 28 s (1,596 irreducible k-points) on 4 vCPUs (AMD EPYC), summing to 48 s.", "Together these used 45 vCPU-minutes."]}}